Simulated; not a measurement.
{"film": "amorphous Ga–Zn oxide (Ga:Zn = 1:2)", "defect": "an added N₂ molecule", "series": "N₂ molecules in amorphous Ga–Zn oxide (Ga:Zn = 1:2), from site to site", "method": "Plane-wave PAW DFT in our DFT code, at the one k-point (¼, ¼, ¼) and at the film's own fixed lattice. r²SCAN found the structures, with the middle of a smooth cutoff at 330 eV in the searches and then at 540 eV. HSE06, DD-PBE0 and HISS are single points at those structures, at 510 eV. DD-PBE0 has 1/ε∞ = 0.302 of exact exchange, by the film's calculated ε∞, and HISS is a double range-separated hybrid. An even number of electrons was relaxed without spin, and then tested for a lower magnetic state in r²SCAN, but not in the hybrids. \"HSE06, relaxed\" is no single point, but has each structure converged again in HSE06. At each charge DFT relaxed starting structures about the site. Where a first round of those gave a form of the wanted sort, with an even number of electrons, a learned potential proposed more. The lowest form of that sort was taken, which needn't be the lowest in the cell. Where hops were searched, it then settled, step by step, into any lower minimum that it reaches with its charge kept, either over less than 0.2 eV or, if that minimum is no hop away, by a way no higher than its lowest hop. The film wasn't annealed about it. Only whole, neutral N₂ was searched. The first starts lay within about 3.5 Å of the chosen O, and were followed wherever they relaxed to. No dispersion correction was added, which would lower a molecule's energy in the film. Its turning and rattling are treated as harmonic vibrations, which is crude in a wide void. A hop moves the defect by over 1.5 Å, or changes which anions are bonded to each other. It keeps its charge all the way, and in r²SCAN has a barrier back of at least 0.15 eV. Ways on which the charge leaves for a band weren't aimed at, and don't count. A hop may only cross the void that it's in, and leaving that can take several times as much, so the lowest doesn't show how mobile it is. It starts beside its cell's widest void, so the barriers to leaving that are probably higher than those between narrower places. A hop's barrier is r²SCAN's highest saddle over the start, with no zero-point energy or correction for images. Where it has several, those within 0.1 eV of that one were tested too, and some lower ones, as where its prefactor is large. Its rate adds the waiting time over any of them that lengthens the wait by a quarter or more in some method. An untested one may still be the slowest. A rate is along that one way, and counts no time in any minimum but the start. A hop's end may fall further. A single hop may be undone, so these aren't the activation energies of diffusion. Climbing-image nudged elastic bands (NEBs) ran towards the likeliest neighbouring minima. A saddle was sought at each hump, and any that converged was relaxed down both sides, until saddles, or NEBs with no hump, joined the two ends, or a few rounds had run. The lowest hops found are given, with each sort of end in turn. Rates are from harmonic transition-state theory with quantum modes and no thermal expansion, times Skodje and Truhlar's tunnelling factor for a parabolic barrier. A prefactor is one saddle's rate divided by exp(−barrier/kT), so it includes the zero-point energy, which the barrier leaves out. Every method's rate has r²SCAN's prefactor, in which any other mode within 15 cm⁻¹ of zero counts as 15. The modes are the whole cell's, at the lower cutoff. Structures and charges are r²SCAN's. A way that was still unjoined after a few rounds of NEBs was dropped, unless those put it under every joined hop, in which case more were run. In, Ga and Zn count as bonded to O, F or N within 2.65, 2.35 and 2.5 Å, and to Cl within 0.35 more. Two anions are bonded within 2.1 Å, or 2.3 with Cl. A metal's count of O leaves out an added O₂. Its bond to O is broken or made if it passes that length by 0.15 Å on both sides.", "film's_making": "The film is modelled by 7 cubic, periodic and stoichiometric cells of 156 atoms, with no surface and no hydrogen of their own. A learned potential cooled each from a melt, at 30 K/ps from 1,900 to 700 K, at no pressure. Most compositions were cooled more slowly, but those like this one then tend to crystallise. 1 more of this film's cells was dropped for beginning to crystallise. r²SCAN relaxed the cells to zero pressure, though a cube keeps a shear stress of about 1 GPa, and aged them: it put a vacancy (neutral, and +2) or a proton at each O, or a hydride beside each metal atom, relaxed, undid that and relaxed again, and kept any form that was over 0.04 eV lower with no O–O or metal–metal bond. A wider search can still find lower ones. A sputtered or ALD film isn't made so, and its structure may differ.", "known_errors": "At 14 sites of seven such defects in two compositions, r²SCAN's search was repeated with about twice the starts and paths. Two, of F and Cl in an O's place, found lower starts and hadn't ended. Of the others' 14 lowest barriers, eight stayed within 0.05 eV, and six fell, by 3 to 23%, so a lower hop is often missed. Converged again in cells four times as large, in r²SCAN at the lower cutoff, 13 barriers moved by 0.06 eV (root mean square; 4% of their mean), and one of them by about 20%. Another, which moves 26 atoms, didn't converge there. At the same structures, 94 r²SCAN barriers, none of them O₂'s, differed in VASP by 0.05 eV (root mean square; 4% of their mean), and the oxide ion's by 9%. Against the RPA at the same structures, 131 barriers of F, Cl, N₂ and the oxide ion differed by 8% in r²SCAN, 4% in HSE06, 5% in DD-PBE0 and 14% in HISS (root mean squares, over their mean of 1.3 eV). These defects' prefactors weren't tested, and nor was the harmonic approximation.", "lab_check": "We know of no measured barrier or rate that is surely this defect's, so these values are unchecked.", "cell": {"atoms": "Ga24 Zn48 O84", "side_Å": 12.56, "film's_density_g/cm³": 5.14}, "site": "cell 1, site 110, an O that was chosen beside its cell's widest void", "charges": [{"charge": "0", "start": {"it_is": "an N₂ molecule", "bonds": ["N–N at 1.093 Å"], "its_anions": [{"atom": "N", "its_metals_(and_how_many_O_each_has)": "Zn at 2.50 Å (4 O)", "Bader_charge_e": -0.07}, {"atom": "N", "its_metals_(and_how_many_O_each_has)": "none", "Bader_charge_e": 0.03}]}, "search": "12 relaxations at neighbouring places, 11 NEBs and 7 saddles, some of which may be the same", "hops": [{"hop": "N₂ moves to another place", "its_move_Å": 3.68, "saddles_on_the_way": 1, "film's_change": {"furthest_move": "N by 3.69 Å", "move_over_0.5_Å": "2 N", "bonds_made": "1 Zn–O"}, "saddle": {"its_unstable_mode_moves_most": "N", "bonds": ["N–N at 1.099 Å"], "its_anions": [{"atom": "N", "its_metals_(and_how_many_O_each_has)": "none", "Bader_charge_e": -0.02}, {"atom": "N", "its_metals_(and_how_many_O_each_has)": "Zn at 2.21 Å (4 O)", "Bader_charge_e": -0.07}], "atoms_within_3.5_Å_of_the_moving_N_xyz": "N 0.00 0.00 0.00; N 0.69 -0.35 0.78; Zn -1.08 -1.64 -1.01; O 2.45 0.61 -0.51; Zn -1.46 -0.07 2.16; O -2.25 -1.14 0.70; O 0.48 -1.52 -2.29; O -0.20 1.41 2.51; Zn 2.19 -0.56 -1.97; O 0.41 3.03 -0.26; Zn 2.15 2.53 -0.16; O -0.74 -3.24 0.29; Zn -0.41 3.03 1.42", "imaginary_wavenumber_cm⁻¹": 81}, "end": {"it_is": "an N₂ molecule", "bonds": ["N–N at 1.100 Å"], "its_anions": [{"atom": "N", "its_metals_(and_how_many_O_each_has)": "Zn at 2.36 Å (4 O)", "Bader_charge_e": -0.1}, {"atom": "N", "its_metals_(and_how_many_O_each_has)": "Zn at 2.27 Å (4 O)", "Bader_charge_e": -0.04}]}, "end_over_the_start_eV": {"r²SCAN": 1.2, "HSE06": 1.35, "DD-PBE0": 1.35, "HISS": 1.37, "HSE06, relaxed": 1.34}, "barrier_eV": {"r²SCAN": 1.37, "HSE06": 1.46, "DD-PBE0": 1.43, "HISS": 1.42, "HSE06, relaxed": 1.45}, "barrier's_range_across_methods": {"eV": 0.09, "percent_of_their_mean": 6}, "zero-point_change_eV": 0.04, "rates": {"100 °C": {"prefactor_THz": 0.0088, "log10_of_the_rate_per_second": {"r²SCAN": -8.6, "HSE06": -9.7, "DD-PBE0": -9.4, "HISS": -9.2, "HSE06, relaxed": -9.7}, "range_in_decades": 1.2}, "250 °C": {"prefactor_THz": 0.0093, "log10_of_the_rate_per_second": {"r²SCAN": -3.2, "HSE06": -4.1, "DD-PBE0": -3.8, "HISS": -3.7, "HSE06, relaxed": -4.0}, "range_in_decades": 0.8}, "400 °C": {"prefactor_THz": 0.0095, "log10_of_the_rate_per_second": {"r²SCAN": -0.3, "HSE06": -0.9, "DD-PBE0": -0.7, "HISS": -0.6, "HSE06, relaxed": -0.9}, "range_in_decades": 0.6}}}], "barriers_of_the_other_hops_that_were_found,_in_r²SCAN_at_the_lower_cutoff_eV": [2.73, 3.91]}], "note_on_the_runs": "A run of rough relaxations has up to four, with the time of all and the steps of the longest.", "run_times": ["rough r²SCAN relaxations of a search, in our DFT code, 3 runs (158 atoms): 538 to 992 s each on 4 vCPUs (AMD EPYC, Intel Xeon).", "rough r²SCAN bands, with their saddles and descents, in our DFT code, 11 runs (158 atoms): 168 to 1,959 s each on 4 vCPUs (AMD EPYC, AMD EPYC 9755).", "r²SCAN saddle search and single point, in our DFT code (158 atoms): 324 s on 8 vCPUs (Intel Xeon 6975P-C).", "single points in HSE06, DD-PBE0, HISS, with the search for lower states, in our DFT code, 2 runs (158 atoms): 40 to 50 s each on one H100.", "HSE06 saddle search and single point, in our DFT code (158 atoms): 30 s on one H100.", "r²SCAN relaxation and single point, in our DFT code (158 atoms): 305 s on 8 vCPUs (AMD EPYC 9755).", "HSE06 relaxation and single point, in our DFT code (158 atoms): 21 s on one H100.", "the whole cell's rough r²SCAN force constants, by finite differences, in our DFT code, 2 runs (158 atoms): 160 to 228 s each on one H100."]}